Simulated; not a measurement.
{"series": "incorporation of an adatom, as the face changes (dopant: Si; its sublattice: cation sites; crystal: AlN; cover: none)", "what_changes": "the face", "about": "These values are gathered from the members' own records, and the series may have further members that aren't given here. A pair of members is compared in the methods that have both. The methods disagree on it if two put it in opposite orders, each by more than any stated margin, and it's otherwise too close to tell if one is within that margin. Signs are counted likewise. A percentage is null where the mean size is within the margin. Agreement between methods doesn't show that they're right.", "quantities": [{"quantity": "the incorporation energy, in eV", "methods_and_checks": ["Plane-wave PAW DFT on slabs in the DFT code, with no zero-point terms. A learned potential proposed the structures, r²SCAN+rVV10 converged them, and any other method is a single point on those. This sort of energy hasn't been checked against measurements. RPBE has no dispersion term, so can put a state that dispersion binds, as it does a large adsorbed molecule, far too high. The methods' agreement is therefore also counted without it."], "members": [{"member": "(10-10)", "r²SCAN+rVV10": 0.05, "HSE06-D3(BJ)": 0.12, "rev-vdW-DF2": 0.06, "RPBE": 0.14}, {"member": "(11-20)", "note": "Its own record lists a doubt.", "r²SCAN+rVV10": -0.43, "HSE06-D3(BJ)": -0.51, "rev-vdW-DF2": -0.43, "RPBE": -0.41, "ωB97M-V": -0.42}], "agreement": {"margin": 0.03, "all methods but RPBE": {"on_each_member's_sign": {"agree": 2, "disagree": 0}, "on_each_pair's_order": {"agree": 1, "disagree": 0}}, "all methods": {"on_each_member's_sign": {"agree": 2, "disagree": 0}, "on_each_pair's_order": {"agree": 1, "disagree": 0}}, "HSE06-D3(BJ) against r²SCAN+rVV10": {"on_each_member's_sign": {"agree": 2, "disagree": 0}, "on_each_pair's_order": {"agree": 1, "disagree": 0}, "mean_difference": -0.005, "mean_absolute_difference_as_percent_of_the_mean_size": 31.3, "mean_absolute_difference_in_changes_between_members_as_percent_of_their_mean_size": 31.3}, "rev-vdW-DF2 against r²SCAN+rVV10": {"on_each_member's_sign": {"agree": 2, "disagree": 0}, "on_each_pair's_order": {"agree": 1, "disagree": 0}, "mean_difference": 0.005, "mean_absolute_difference_as_percent_of_the_mean_size": 2.1, "mean_absolute_difference_in_changes_between_members_as_percent_of_their_mean_size": 2.1}, "RPBE against r²SCAN+rVV10": {"on_each_member's_sign": {"agree": 2, "disagree": 0}, "on_each_pair's_order": {"agree": 1, "disagree": 0}, "mean_difference": 0.055, "mean_absolute_difference_as_percent_of_the_mean_size": 22.9, "mean_absolute_difference_in_changes_between_members_as_percent_of_their_mean_size": 14.6}}}]}